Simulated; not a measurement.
{"formula": "SrBOF3", "space_group": "P2_1/c", "property": "orbital make-up of the electronic states", "method": {"name": "r²SCAN, with Löwdin's projections of the states", "program": "our DFT code", "known_error": "In our tests on 61 crystals, our DFT code and VASP agreed within 0.05 eV on a centre and 1 point on a share nine times in ten, but another choice of orbitals often changes a share by 10 to 60% of itself, and typically moves a centre by 0.1 eV, or by 0.3 for an early metal's d and 0.7 for a metal's p."}, "notes": ["Our DFT code projects the states on free atoms' orbitals, made orthogonal by Löwdin's method, and our own script averages over energy, so counts and shares are approximate.", "A shell's centre is the mean energy of the middle 80% of its filled states, over all its element's atoms, and its marks are the means around their 10% and 90% points. Its count includes its share of the bonds, so a formally empty shell has one too.", "What a shell has below the lowest energy that is counted, as in the 2s bands of N, O and F, is left out, so its count can be short.", "Energies are from the valence-band top, and states are counted down to −12 eV. A shell may have gaps between its marks, so its centre is a mean and needn't be a level. Weight in a distant band can pull a mark far out, and the centre too.", "The shares of the highest filled and the lowest empty state are means over any states that are degenerate with them. Those within 0.3 eV can differ, since a flatter band nearby can outweigh that state.", "The empty d shell of Sr is projected on for the shares, and not for the counts.", "The d shell of Sr is wide enough to take in part of the neighbours' states, so its weight in the filled states can be too high.", "The remaining notes are on the crystal's structure and ground state.", "The gap of a halide in r²SCAN is typically 25 to 35% too narrow, by our tests."], "caution": "Some of these results are doubtful; see the notes after them.", "structure": {"cell": {"a": 4.451, "b": 14.606, "c": 4.268, "beta": 91.28}, "sites": [["Sr", "4e", 0.229, 0.0875, 0.2586], ["B", "4e", 0.267, 0.7069, 0.6694], ["O", "4e", 0.196, 0.7138, 0.3445], ["F", "4e", 0.1248, 0.6244, 0.7772], ["F", "4e", 0.2715, 0.5068, 0.2571], ["F", "4e", 0.4133, 0.1859, 0.7814]], "relaxed_in": "r²SCAN", "starting_structure": "a guess, made by putting other elements into another crystal's structure, and relaxing or resizing it with learned potentials"}, "values": {"filled_shells": {"B 2p": {"electrons_per_atom": 0.9, "centre_eV": -5.28, "lower_mark_eV": -6.7, "upper_mark_eV": -2.3}, "O 2p": {"electrons_per_atom": 5.0, "centre_eV": -2.18, "lower_mark_eV": -6.8, "upper_mark_eV": -0.2}, "F 2p": {"electrons_per_atom": 5.6, "centre_eV": -2.7, "lower_mark_eV": -5.7, "upper_mark_eV": -1.2}}, "shares_within_0.3_eV_of_the_valence_band_top_percent": {"O 2p": 80, "F 2p": 17, "B 2p": 1, "Sr 4d": 1, "the rest": 1}, "shares_within_0.3_eV_of_the_conduction_band_bottom_percent": {"Sr 4d": 12, "F 2p": 1, "B 2p": 1, "O 2p": 1, "the rest": 86}, "shares_of_the_highest_filled_state_percent": {"O 2p": 81, "F 2p": 17, "Sr 4d": 1, "the rest": 2}, "shares_of_the_lowest_empty_state_percent": {"Sr 4d": 9, "the rest": 90}}, "ground_state": {"method": "r²SCAN", "program": "our DFT code", "energy_above_hull_meV_per_atom": 4, "magnetic_order": "none"}, "notes_on_the_results": {"notes": ["The rest of the states lies in shells that aren't named, such as most elements' outer s, or in no orbital, as between the atoms. At the conduction-band bottom it is so large that the named shells are a poor description. Most metals' empty p shells aren't projected on, so their neighbours' counts and shares take in part of that weight."]}, "run_times": {"this_property": ["Our DFT code, r²SCAN single point with density of states, 2 runs (24 atoms, 108 k-points, 676-point k-mesh for the density of states): 53 s each on 16 vCPUs (AMD EPYC).", "Of these, the runs added for the analysis of the shells (methods run: r²SCAN) used 14 vCPU-minutes.", "Of these, the runs added for the analysis of the band edges (methods run: r²SCAN) used 14 vCPU-minutes.", "A calculation may also rest on runs that weren't added for it."]}}